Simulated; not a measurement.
{"formula": "CsAgNpSe3", "space_group": "Cmcm", "property": "magnetic ordering temperature, exchange couplings and magnons", "method": {"name": "r²SCAN linear response, with a classical Monte Carlo", "program": "The DFT code and UppASD 6.0.2", "known_error": "Our tests had too few crystals with such spins to give its error."}, "notes": ["These values belong to the calculated collinear order, which may well not be the real one, and another order would have others.", "The spins are turned slightly, with all the electrons free to relax, and the energy is mapped on E = −Σ J e·e over pairs of unit vectors, so a positive J favours parallel spins.", "The response is on a k-mesh of 324 points, with 132 empty bands and a smearing of 0.1 eV.", "The Curie–Weiss temperature is much rougher than an ordering temperature, and can have the wrong sign where couplings compete.", "With the same couplings, quantum spins S would have mean-field and Curie–Weiss temperatures (S + 1)/S times as large as these classical ones.", "The remaining notes are on the crystal's structure and ground state.", "A partly filled 5f shell has several states in r²SCAN, and a calculation can end in one that is up to 0.1 eV per atom above the lowest, with another gap and another ranking of the magnetic orders.", "The ground state's moments on neptunium are the spins alone, without the orbital moments that spin–orbit coupling brings. The real moments on neptunium, and their order, may be quite different, or they may vanish.", "r²SCAN puts the filled 5f levels of neptunium too high and the empty ones too low, so the real gap may be much wider than r²SCAN's.", "With spin–orbit coupling a gap in r²SCAN+rVV10 is usually too narrow, so it needn't be nearer the real one than the gap without.", "r²SCAN+rVV10 can choose the wrong magnetic order, or give one to a crystal that really has none."], "caution": "Some of these results are doubtful; see the notes after them.", "values": {"curie_temperature_K": null}, "structure": {"cell": {"a": 4.237, "b": 15.598, "c": 10.841}, "sites": [["Cs", "4c", 0, 0.255, 0.25], ["Ag", "4c", 0, 0.5421, 0.25], ["Np", "4a", 0, 0, 0], ["Se", "4c", 0, 0.9409, 0.25], ["Se", "8f", 0, 0.3795, 0.5395]], "relaxed_in": "r²SCAN+rVV10", "starting_structure": "a guess, made by putting other elements into another crystal's structure, and relaxing or resizing it with learned potentials"}, "ground_state": {"method": "r²SCAN+rVV10", "program": "dft", "energy_above_hull_meV_per_atom": 0, "magnetic_order": "ferromagnetic", "kind_of_order_is_decided_in_this_method": false}, "notes_on_the_results": {"notes": ["Because of the f moments of Np, none of the figures below is given as a value.", "In this calculation it is an insulator. Its spins are Np 3.00 μB, with what they induce around them. Spin–orbit coupling is left out, and the functional describes the f moments of Np badly, so what follows may be far from the truth.", "The chief couplings in meV, each with the first atom's number of such neighbours: Np–Np +4.22 (2 at 4.24 Å), +3.13 (2 at 5.42 Å), +0.32 (4 at 6.88 Å), −0.75 (2 at 8.47 Å), −0.07 (4 at 10.06 Å), 0.00 (4 at 10.06 Å).", "All of one atom's couplings add up to: Np +14.5 meV. The model fades them out between 7 and 14 Å, and each sum is of the faded ones, though the chief couplings are given whole.", "Cooled in UppASD, the model ends in another collinear order, 0.10 meV per spin below this order. That gain is 1.3% of the cooled state's energy. In that state the Np–Np pairs at 8.08 Å that are parallel in this order have a mean cosine of −1.00, and the Np–Np pairs at 10.06 Å that are parallel in this order have a mean cosine of 0.00.", "In a classical Monte Carlo (UppASD) the cooled state orders at 27 K, against 57 K in mean field. That state isn't the collinear order that was calculated. In one direction its order has next to no stiffness, since its layers or chains are hardly coupled or since couplings cancel, and a lone layer or chain of such spins never quite orders. So the Monte Carlo's figure is only an estimate: the temperature at which the order spreads across the finite sample that was simulated, or across one of its layers. Whether and where the real crystal orders would depend on its anisotropy and on quantum fluctuations, which are left out. The Curie–Weiss temperature is +56 K for these classical spins.", "In our tests this response put near neighbours' couplings up to about 4 meV too far in favour of the order that it started from. With couplings as weak as these, that can decide whether the order is stable, and raise its temperature and its magnons' energies and speeds.", "The remaining notes are on the crystal's structure and ground state.", "The magnetic order is undecided, since the states that were compared may fill their orbitals differently."]}, "run_times": {"this_property": ["r²SCAN single point (12 atoms, 40 k-points, spin-polarised, light settings): 2.7 min on 4 vCPUs (Intel Xeon).", "r²SCAN single point with exchange couplings (12 atoms, 324 k-points, spin-polarised): 25 min on 32 vCPUs (Intel Xeon).", "UppASD, classical Heisenberg Monte Carlo temperature scan with the model's ground state (2 spins and 66 couplings per cell, supercells of some thousands of spins): 33 s on 16 vCPUs (AMD EPYC).", "Together these used 14 vCPU-hours."]}}